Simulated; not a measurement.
{"series": "4 layers of MoSe₂, stacked as AbA BcB CaC AbA", "what_changes": "the vertical field", "about": "These values are gathered from the members' own records, and the series may have further members that aren't given here. A pair of members is compared in the methods that have both. The methods disagree on it if two put it in opposite orders, each by more than any stated margin, and it's otherwise too close to tell if one is within that margin. Signs are counted likewise. A percentage is null where the mean size is within the margin. Agreement between methods doesn't show that they're right.", "quantities": [{"quantity": "the gap in the stack, in eV", "methods_and_checks": ["Plane-wave PAW DFT in VASP, for free-standing layers with static nuclei, each in its method's own structure. Any values in HSE06 or the RPA are instead single points on the r²SCAN+rVV10 structures. Each layer's type of structure is assumed, and it may never have been made in that form. A stacking's letters are its planes' sites from the bottom, with capitals for the anions and a space between layers. A step is the electrostatic potential in the vacuum above less that below. The response to a field wasn't checked against measurements. The atoms are held."], "members": [{"member": "−2 V/nm", "r²SCAN+rVV10": 0.956, "rev-vdW-DF2": 0.87, "LDA": 0.827, "HSE06": 1.321}, {"member": "−1 V/nm", "r²SCAN+rVV10": 1.12, "rev-vdW-DF2": 0.945, "LDA": 0.863}, {"member": "−0.4 V/nm", "r²SCAN+rVV10": 1.136, "rev-vdW-DF2": 0.944, "LDA": 0.85}, {"member": "0 V/nm", "r²SCAN+rVV10": 1.117, "rev-vdW-DF2": 0.924, "LDA": 0.828, "HSE06": 1.537}, {"member": "+0.4 V/nm", "r²SCAN+rVV10": 1.077, "rev-vdW-DF2": 0.889, "LDA": 0.796}, {"member": "+1 V/nm", "r²SCAN+rVV10": 0.958, "rev-vdW-DF2": 0.819, "LDA": 0.736}, {"member": "+2 V/nm", "r²SCAN+rVV10": 0.727, "rev-vdW-DF2": 0.67, "LDA": 0.61, "HSE06": 1.101}], "agreement": {"margin": 0.003, "all methods": {"on_each_member's_sign": {"agree": 7, "disagree": 0}, "on_each_pair's_order": {"agree": 16, "disagree": 2, "too_close_to_tell": 3}}, "rev-vdW-DF2 against r²SCAN+rVV10": {"on_each_member's_sign": {"agree": 7, "disagree": 0}, "on_each_pair's_order": {"agree": 18, "disagree": 0, "too_close_to_tell": 3}, "mean_difference": -0.147, "mean_absolute_difference_as_percent_of_the_mean_size": 14.5, "mean_absolute_difference_in_changes_between_members_as_percent_of_their_mean_size": 39.0}, "LDA against r²SCAN+rVV10": {"on_each_member's_sign": {"agree": 7, "disagree": 0}, "on_each_pair's_order": {"agree": 16, "disagree": 2, "too_close_to_tell": 3}, "mean_difference": -0.226, "mean_absolute_difference_as_percent_of_the_mean_size": 22.3, "mean_absolute_difference_in_changes_between_members_as_percent_of_their_mean_size": 51.9}, "HSE06 against r²SCAN+rVV10": {"on_each_member's_sign": {"agree": 3, "disagree": 0}, "on_each_pair's_order": {"agree": 3, "disagree": 0}, "mean_difference": 0.386, "mean_absolute_difference_as_percent_of_the_mean_size": 41.4, "mean_absolute_difference_in_changes_between_members_as_percent_of_their_mean_size": 14.1}}}]}